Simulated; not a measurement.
{"material": "P6₃mc InN(11-20) on F-43m SiGe(110)", "family": "junctions of semiconductors and insulators", "design": {"substrate": "SiGe", "film": "InN", "fit": 1}, "method": "One abrupt interface between two stoichiometric slabs in vacuum, at 0 K, with the film strained to the substrate. Indices are on the axes of each space group's standard setting. Each crystal was relaxed beforehand in r²SCAN+rVV10 in VASP. The learned potential PET-MAD ranked its faces and endings, and with D3 chose the arrangement, and but for magnetic metals and some other magnets set the film's thinning and inner displacements and each slab's far face, which DFT holds as they are. r²SCAN+rVV10 in our DFT code (PAW, 480 eV, dipole correction) relaxed up to 6 Å on each side of the interface, and the same atoms of each slab alone, for up to three pairs of endings. The values are those of the pair with the highest work of separation less the cost of its two cuts, which is the potential's less what the bare slabs gain in DFT. Band edges are those of the unstrained bulk crystals in HSE06, plus any spin–orbit shift from r²SCAN in VASP, lined up by the atoms' potentials in each slab's middle, and followed to the interface along any field there.", "check_against_measurements": {"summary": "The valence offsets were compared with published measurements on 103 pairs, whatever face was measured, and the conduction offsets on 40, many of them derived from measured gaps. They were 0.91 and 0.93 eV off (root mean square). Half of the valence offsets were within 0.38 eV, but 19 missed by over 1 eV, and the worst by 3.9 eV. Sorted afterwards, those with a face that is said to be made neutral by a partly filled plane, or with a warning of a field, did no better than predicting no change, and those with a gap of over 6 eV were about 1.2 eV off. The work and the dipole are unchecked. About a fifth of the library was added after this comparison: most of its magnets, ordered alloys and semimetals, every crystal of over 24 atoms, and those with Pr, Nd or a noble gas.", "properties": {"valence offset": {"bar": "missed, with a mean error in a change of 0.92 eV, against a bar of 0.35 and 1.76 for predicting no change", "least_change_taken_as_resolved": "0.95 eV"}, "conduction offset": {"bar": "missed, with a mean error in a change of 0.70 eV, against a bar of 0.35 and 1.42 for predicting no change", "least_change_taken_as_resolved": "0.95 eV"}}}, "known_limit": "Our DFT code often warns that a k-mesh, which is shifted off Γ, lacks the crystal's symmetry. For 107 bulk crystals with that warning, the HSE06 gaps were within 0.1 eV of VASP's. Its effect on the slabs is untested.", "warnings": ["Nothing tests how far the two crystals would react in time, or whether this interface could be grown. Other faces, endings or oxygen contents can give very different values."], "caution": "Some of these results are doubtful; see the notes after them.", "substrate": {"formula": "SiGe", "space_group": "F-43m", "lattice_lengths_A": [5.53, 5.53, 5.53], "face": "(110)", "cells_in_the_ending": 1, "outer_planes_before_relaxing": "SiGe, SiGe at 2.0 Å", "on_the_relaxed_bare_face": "each element's outermost atom lies at a depth of 0.0 Å for Ge and 0.8 Å for Si", "hse06_gap_eV": 1.01, "r2scan_rvv10_gap_without_spin_orbit_coupling_eV": 0.72, "spin_orbit_coupling_included": true, "bare_ionisation_energy_eV": 5.11, "bare_electron_affinity_eV": 4.1}, "film": {"formula": "InN", "space_group": "P6_3mc", "lattice_lengths_A": [3.54, 3.54, 5.723], "face": "(11-20)", "cells_in_the_ending": 1, "outer_planes_before_relaxing": "In₂N₂, In₂N₂ at 1.8 Å", "on_the_relaxed_bare_face": "each element's outermost atom lies at a depth of 0.0 Å for N and 0.2 Å for In", "note": "The lattice lengths are the unstrained crystal's, and the bare levels the strained film's.", "hse06_gap_eV": 0.68, "r2scan_rvv10_gap_without_spin_orbit_coupling_eV": 0.04, "spin_orbit_coupling_included": true, "bare_ionisation_energy_eV": 5.83, "bare_electron_affinity_eV": 5.14}, "fit": "2 cells of InN(11-20) on 3 of SiGe(110), with [0001] along [001], in 64.9 Å² and 182 atoms; the film is strained by −3.4% and −4.3% in the plane and +4.1% along its normal", "values": {"valence_offset_eV": -1.58, "conduction_offset_eV": -1.9, "work_of_separation_J_per_m2": 2.4, "shortest_distance_across_A": 1.73, "interface_dipole_eV": -0.86, "alignment": "a broken gap (type III), with the lower conduction edge in InN and the higher valence edge in SiGe"}, "standard_errors": {"valence_offset_eV": 0.2, "conduction_offset_eV": 0.2, "interface_dipole_eV": 0.2}, "definitions": {"valence_offset_eV": "The film's valence edge less the substrate's.", "conduction_offset_eV": "The film's conduction edge less the substrate's.", "work_of_separation_J_per_m2": "The energy to part the interface into two relaxed slabs, with the film still strained.", "shortest_distance_across_A": "The shortest distance between an atom of the substrate and one of the film.", "interface_dipole_eV": "How far joining raises the film's levels against the substrate's, from where a common vacuum level puts them.", "standard_errors": "Rough allowances for tied endings, a field in a slab, charge in r²SCAN's bands or a semimetal's gap on the k-mesh. They aren't statistical, and leave out the method's own error."}, "search": ["the learned potential PET-MAD, with D3's dispersion, relaxed 32 placings, and has a work of separation of 2.38 J/m² for this one", "SiGe ends, before relaxing and in one cell of its face, in SiGe, SiGe at 2.0 Å", "InN ends, before relaxing and in one cell of its face, in In₂N₂, In₂N₂ at 1.8 Å", "the far face of SiGe, away from the interface, is capped with hydrogen, which the count of atoms includes"], "other_endings": [], "bonding": "shortest distance across 1.73 Å (N–Si, the film's atom first); contacts within 1.17 times their covalent radii and 0.7 Å of both atoms' shortest: N–Si 4.6 per nm² at 1.73–1.76 Å, N–Ge 1.5 per nm² at 1.96 Å, In–Ge 3.1 per nm² at 2.60 Å", "structure": {"cell_A": [[0.0, 5.53, 0.0], [-11.732, 0.0, 0.0], [0.0, 0.0, 60.48]], "symbols": "Ge Si Ge Si Ge Si Ge Si Ge Si Ge Si Ge Si Ge Si Ge Si Ge Si Ge Si Ge Si H H Ge Si Ge Si Ge Si Ge Si Ge Si Ge Si Ge Si Ge Si Ge Si Ge Si Ge Si Ge Si H H Ge Si Ge Si Ge Si Ge Si Ge Si Ge Si Ge Si Ge Si Ge Si Ge Si Ge Si Ge Si H H In In N N In In N N In In N N In In N N In In N N In In N N In In N N In In N N In In N N In In N N In In N N In In N N In In N N In In N N In In N N In In N N In In N N In In N N In In N N In In N N In In N N In In N N In In N N In In N N In In N N In In N N", "substrate_atoms": 78, "positions_from_the_learned_potential_A": [[-5.86, 2.75, 8.09], [-3.9, 1.4, 8.08], [-7.81, 0.0, 10.01], [-5.86, 4.15, 10.01], [-5.86, 2.77, 11.97], [-7.82, 1.38, 11.97], [-7.82, 0.0, 13.92], [-5.87, 4.15, 13.92], [-5.87, 2.77, 15.88], [-7.82, 1.38, 15.88], [-7.82, 5.53, 17.83], [-5.87, 4.15, 17.83], [-5.87, 2.77, 19.79], [-7.82, 1.38, 19.79], [-7.82, 0.0, 21.74], [-5.87, 4.15, 21.74], [-5.87, 2.77, 23.7], [-7.82, 1.38, 23.7], [-7.82, 5.5, 25.58], [-5.84, 4.13, 25.71], [-5.84, 2.73, 27.7], [-7.86, 1.52, 27.38], [-7.74, 5.51, 29.08], [-6.21, 3.89, 29.83], [-5.86, 3.64, 6.84], [-3.9, 0.52, 6.87], [-1.95, 2.75, 8.09], [-11.72, 1.4, 8.08], [-3.9, 0.0, 10.01], [-1.95, 4.15, 10.01], [-1.95, 2.77, 11.97], [-3.91, 1.38, 11.97], [-3.91, 0.0, 13.92], [-1.96, 4.15, 13.92], [-1.96, 2.77, 15.88], [-3.91, 1.38, 15.88], [-3.91, 5.53, 17.83], [-1.96, 4.15, 17.83], [-1.96, 2.77, 19.79], [-3.91, 1.38, 19.79], [-3.91, 0.0, 21.74], [-1.96, 4.15, 21.74], [-1.96, 2.77, 23.7], [-3.91, 1.38, 23.7], [-3.91, 0.0, 25.68], [-1.98, 4.12, 25.7], [-1.99, 2.71, 27.66], [-3.94, 1.28, 27.72], [-3.9, 5.39, 29.75], [-1.73, 4.05, 29.68], [-1.95, 3.64, 6.84], [-11.72, 0.52, 6.87], [-9.77, 2.75, 8.09], [-7.81, 1.4, 8.08], [-11.72, 0.0, 10.01], [-9.77, 4.15, 10.01], [-9.77, 2.77, 11.97], [-11.73, 1.38, 11.97], [0.0, 0.0, 13.92], [-9.78, 4.15, 13.92], [-9.78, 2.77, 15.88], [0.0, 1.38, 15.88], [0.0, 5.53, 17.83], [-9.78, 4.15, 17.83], [-9.78, 2.77, 19.79], [0.0, 1.38, 19.79], [0.0, 0.0, 21.74], [-9.78, 4.15, 21.74], [-9.78, 2.77, 23.7], [0.0, 1.38, 23.7], [-0.0, 5.5, 25.61], [-9.78, 4.11, 25.7], [-9.77, 2.93, 27.8], [-11.7, 1.49, 27.44], [-0.07, 0.12, 29.32], [-9.72, 5.51, 30.33], [-9.77, 3.64, 6.84], [-7.81, 0.52, 6.87], [-1.7, 0.36, 53.39], [-3.36, 3.13, 53.39], [-1.43, 3.86, 53.64], [-3.63, 1.1, 53.64], [-4.47, 0.51, 51.76], [-0.59, 3.27, 51.76], [-4.42, 3.9, 51.72], [-0.63, 1.13, 51.72], [-1.53, 0.5, 49.87], [-3.53, 3.26, 49.87], [-1.49, 3.89, 49.9], [-3.57, 1.12, 49.9], [-4.45, 0.51, 48.05], [-0.6, 3.27, 48.05], [-4.43, 3.9, 48.05], [-0.62, 1.13, 48.05], [-1.52, 0.51, 46.21], [-3.54, 3.27, 46.21], [-1.5, 3.9, 46.21], [-3.56, 1.13, 46.21], [-4.45, 0.51, 44.37], [-0.6, 3.27, 44.37], [-4.43, 3.9, 44.37], [-0.62, 1.13, 44.37], [-1.52, 0.51, 42.52], [-3.54, 3.27, 42.52], [-1.5, 3.9, 42.52], [-3.56, 1.13, 42.52], [-4.45, 0.51, 40.68], [-0.6, 3.27, 40.68], [-4.43, 3.9, 40.68], [-0.62, 1.13, 40.68], [-1.52, 0.51, 38.84], [-3.54, 3.27, 38.84], [-1.5, 3.9, 38.84], [-3.56, 1.13, 38.84], [-4.45, 0.51, 37.0], [-0.6, 3.27, 37.0], [-4.43, 3.9, 37.0], [-0.62, 1.13, 37.0], [-1.52, 0.52, 35.17], [-3.52, 3.24, 35.19], [-1.5, 3.91, 35.13], [-3.56, 1.11, 35.13], [-4.38, 0.42, 33.3], [-0.61, 3.36, 33.29], [-4.4, 3.82, 33.31], [-0.64, 1.17, 33.32], [-1.35, 1.13, 31.31], [-3.85, 3.08, 31.4], [-1.65, 3.37, 31.28], [-3.59, 0.94, 31.32], [-7.56, 0.36, 53.39], [-9.23, 3.13, 53.39], [-7.29, 3.86, 53.64], [-9.5, 1.1, 53.64], [-10.34, 0.51, 51.76], [-6.45, 3.27, 51.76], [-10.29, 3.9, 51.72], [-6.5, 1.13, 51.72], [-7.4, 0.5, 49.87], [-9.39, 3.26, 49.87], [-7.35, 3.89, 49.9], [-9.43, 1.12, 49.9], [-10.32, 0.51, 48.05], [-6.47, 3.27, 48.05], [-10.3, 3.9, 48.05], [-6.49, 1.13, 48.05], [-7.39, 0.51, 46.21], [-9.4, 3.27, 46.21], [-7.36, 3.9, 46.21], [-9.42, 1.13, 46.21], [-10.32, 0.51, 44.37], [-6.47, 3.27, 44.37], [-10.3, 3.9, 44.37], [-6.49, 1.13, 44.37], [-7.39, 0.51, 42.52], [-9.4, 3.27, 42.52], [-7.36, 3.9, 42.52], [-9.42, 1.13, 42.52], [-10.32, 0.51, 40.68], [-6.47, 3.27, 40.68], [-10.3, 3.9, 40.68], [-6.49, 1.13, 40.68], [-7.39, 0.51, 38.84], [-9.4, 3.27, 38.84], [-7.36, 3.9, 38.84], [-9.42, 1.13, 38.84], [-10.32, 0.51, 37.0], [-6.47, 3.27, 37.0], [-10.3, 3.9, 37.0], [-6.49, 1.13, 37.0], [-7.38, 0.5, 35.17], [-9.43, 3.26, 35.17], [-7.39, 3.9, 35.15], [-9.4, 1.13, 35.17], [-10.34, 0.49, 33.39], [-6.45, 3.28, 33.39], [-10.28, 3.88, 33.32], [-6.41, 1.09, 33.35], [-7.13, 1.03, 31.36], [-9.42, 3.26, 31.36], [-7.0, 3.26, 31.25], [-9.41, 1.15, 31.59]], "relaxed_positions_A": [[-5.86, 2.75, 8.09], [-3.9, 1.4, 8.08], [-7.81, 0.0, 10.01], [-5.86, 4.15, 10.01], [-5.86, 2.77, 11.97], [-7.82, 1.38, 11.97], [-7.82, 0.0, 13.92], [-5.87, 4.15, 13.92], [-5.87, 2.77, 15.88], [-7.82, 1.38, 15.88], [-7.82, 5.53, 17.83], [-5.87, 4.15, 17.83], [-5.87, 2.77, 19.79], [-7.82, 1.38, 19.79], [-7.82, 0.0, 21.74], [-5.87, 4.15, 21.74], [-5.87, 2.77, 23.7], [-7.82, 1.38, 23.7], [-7.83, 5.51, 25.6], [-5.84, 4.15, 25.67], [-5.8, 2.72, 27.61], [-7.86, 1.54, 27.41], [-7.77, 5.46, 29.09], [-6.02, 4.02, 29.62], [-5.86, 3.64, 6.84], [-3.9, 0.52, 6.87], [-1.95, 2.75, 8.09], [-11.72, 1.4, 8.08], [-3.9, 0.0, 10.01], [-1.95, 4.15, 10.01], [-1.95, 2.77, 11.97], [-3.91, 1.38, 11.97], [-3.91, 0.0, 13.92], [-1.96, 4.15, 13.92], [-1.96, 2.77, 15.88], [-3.91, 1.38, 15.88], [-3.91, 5.53, 17.83], [-1.96, 4.15, 17.83], [-1.96, 2.77, 19.79], [-3.91, 1.38, 19.79], [-3.91, 0.0, 21.74], [-1.96, 4.15, 21.74], [-1.96, 2.77, 23.7], [-3.91, 1.38, 23.7], [-3.89, -0.02, 25.65], [-1.96, 4.13, 25.69], [-1.95, 2.7, 27.65], [-3.89, 1.29, 27.66], [-3.9, 5.4, 29.67], [-1.8, 4.03, 29.67], [-1.95, 3.64, 6.84], [-11.72, 0.52, 6.87], [-9.77, 2.75, 8.09], [-7.81, 1.4, 8.08], [-11.72, 0.0, 10.01], [-9.77, 4.15, 10.01], [-9.77, 2.77, 11.97], [-11.73, 1.38, 11.97], [0.0, 0.0, 13.92], [-9.78, 4.15, 13.92], [-9.78, 2.77, 15.88], [0.0, 1.38, 15.88], [0.0, 5.53, 17.83], [-9.78, 4.15, 17.83], [-9.78, 2.77, 19.79], [0.0, 1.38, 19.79], [0.0, 0.0, 21.74], [-9.78, 4.15, 21.74], [-9.78, 2.77, 23.7], [0.0, 1.38, 23.7], [0.02, 5.5, 25.62], [-9.78, 4.11, 25.71], [-9.77, 2.96, 27.83], [-11.66, 1.48, 27.47], [-0.07, 0.07, 29.35], [-9.7, 5.53, 30.39], [-9.77, 3.64, 6.84], [-7.81, 0.52, 6.87], [-1.75, 0.38, 53.43], [-3.41, 3.14, 53.42], [-1.48, 3.88, 53.67], [-3.68, 1.11, 53.67], [-4.52, 0.52, 51.8], [-0.64, 3.29, 51.8], [-4.47, 3.91, 51.75], [-0.68, 1.15, 51.75], [-1.58, 0.51, 49.91], [-3.58, 3.28, 49.91], [-1.54, 3.9, 49.93], [-3.62, 1.14, 49.93], [-4.5, 0.52, 48.08], [-0.65, 3.29, 48.08], [-4.48, 3.91, 48.08], [-0.67, 1.14, 48.08], [-1.57, 0.52, 46.24], [-3.59, 3.29, 46.24], [-1.55, 3.91, 46.24], [-3.61, 1.14, 46.24], [-4.5, 0.52, 44.4], [-0.65, 3.29, 44.4], [-4.48, 3.91, 44.4], [-0.67, 1.14, 44.4], [-1.57, 0.52, 42.56], [-3.59, 3.29, 42.56], [-1.55, 3.91, 42.56], [-3.61, 1.14, 42.56], [-4.5, 0.52, 40.72], [-0.65, 3.29, 40.72], [-4.48, 3.91, 40.72], [-0.67, 1.14, 40.72], [-1.57, 0.52, 38.87], [-3.59, 3.29, 38.87], [-1.55, 3.91, 38.87], [-3.61, 1.14, 38.87], [-4.5, 0.52, 37.03], [-0.65, 3.29, 37.03], [-4.48, 3.91, 37.03], [-0.67, 1.14, 37.03], [-1.57, 0.54, 35.19], [-3.55, 3.25, 35.25], [-1.54, 3.93, 35.19], [-3.61, 1.12, 35.17], [-4.41, 0.43, 33.31], [-0.74, 3.37, 33.31], [-4.38, 3.85, 33.41], [-0.71, 1.19, 33.35], [-1.41, 1.12, 31.31], [-3.95, 3.03, 31.49], [-1.75, 3.34, 31.28], [-3.62, 0.9, 31.31], [-7.61, 0.38, 53.43], [-9.28, 3.14, 53.42], [-7.34, 3.88, 53.67], [-9.55, 1.11, 53.67], [-10.39, 0.52, 51.8], [-6.5, 3.29, 51.8], [-10.34, 3.91, 51.75], [-6.55, 1.15, 51.75], [-7.45, 0.51, 49.91], [-9.44, 3.28, 49.91], [-7.4, 3.9, 49.93], [-9.48, 1.14, 49.93], [-10.37, 0.52, 48.08], [-6.52, 3.29, 48.08], [-10.35, 3.91, 48.08], [-6.54, 1.14, 48.08], [-7.44, 0.52, 46.24], [-9.45, 3.29, 46.24], [-7.41, 3.91, 46.24], [-9.47, 1.14, 46.24], [-10.37, 0.52, 44.4], [-6.52, 3.29, 44.4], [-10.35, 3.91, 44.4], [-6.54, 1.14, 44.4], [-7.44, 0.52, 42.56], [-9.45, 3.29, 42.56], [-7.41, 3.91, 42.56], [-9.47, 1.14, 42.56], [-10.37, 0.52, 40.72], [-6.52, 3.29, 40.72], [-10.35, 3.91, 40.72], [-6.54, 1.14, 40.72], [-7.44, 0.52, 38.87], [-9.45, 3.29, 38.87], [-7.41, 3.91, 38.87], [-9.47, 1.14, 38.87], [-10.37, 0.52, 37.03], [-6.52, 3.29, 37.03], [-10.35, 3.91, 37.03], [-6.54, 1.14, 37.03], [-7.41, 0.54, 35.16], [-9.48, 3.28, 35.19], [-7.43, 3.92, 35.15], [-9.45, 1.15, 35.21], [-10.41, 0.52, 33.42], [-6.44, 3.32, 33.38], [-10.41, 3.9, 33.36], [-6.45, 1.14, 33.35], [-7.08, 1.14, 31.3], [-9.74, 3.24, 31.37], [-6.21, 3.17, 31.13], [-9.41, 1.19, 31.64]], "largest_force_eV_per_A": 0.029}, "notes_on_the_results": {"warnings": ["Alone, the slab of SiGe has states deep in its gap, as a face that isn't fully reconstructed does. Its bare levels, the dipole and the work may therefore be far from a real surface's, and so may the line-up where the crystals hardly bond.", "The slab of InN carries a field, by which its levels are put 0.12 eV lower at the interface than in its middle. The values are less sure for that.", "r²SCAN all but closes InN's gap, so its edges are less sure.", "In r²SCAN's narrower gaps the two crystals' bands overlap, so charge that passes between them may make the offsets too small.", "The joined cell has rearranged, moving an atom of Si in SiGe by 1.6 Å and an atom of N in InN by 1.5 Å, and another search could end elsewhere."]}, "run_times": ["structure search with the learned potential PET-MAD and D3 (182 atoms): 384 s on 16 vCPUs (AMD EPYC).", "r²SCAN+rVV10 potentials and edges of a bulk crystal in our DFT code, 2 runs (2 to 4 atoms): 3 to 4 s each on 16 vCPUs (AMD EPYC).", "HSE06 band edges of a bulk crystal in our DFT code, 2 runs (2 to 4 atoms): 4 to 6 s each on 16 vCPUs (AMD EPYC).", "r²SCAN+rVV10 relaxation of a slab in our DFT code, 3 runs (78 to 182 atoms): 60 to 469 s each on 16 vCPUs (AMD EPYC).", "r²SCAN+rVV10 single point of a slab in our DFT code, 3 runs (78 to 182 atoms): 29 to 183 s each on 16 vCPUs (AMD EPYC)."]}